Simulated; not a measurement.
{"series": "Adsorption of H on monoclinic ZrO₂(-111)", "what_changes": "how the surface is ended", "about": "These values are gathered from the members' own records, and the series may have further members that aren't given here. A pair of members is compared in the methods that have both. The methods disagree on it if two put it in opposite orders, each by more than any stated margin, and it's otherwise too close to tell if one is within that margin. Signs are counted likewise. A percentage is null where the mean size is within the margin. Agreement between methods doesn't show that they're right.", "quantities": [{"quantity": "adsorption energy, in eV", "methods_and_checks": ["Plane-wave PAW DFT, with one adsorbate in a periodic slab's cell. A learned potential proposed the poses, r²SCAN+rVV10 relaxed the best, and the other functionals took its lowest structure, which they relaxed again on metals and left as it was elsewhere, so another form may be lower in them. Each value is for the lowest structure found in which the adsorbate stays whole, counted from the clean slab and the free adsorbate, and is negative for binding. A member that reacted in every start, or in effect in its lowest structure, is missing. Reactions weren't searched for and no barrier was calculated, so a member with no remark on a lower product may be only metastable too. Members can also differ in their cell, as each one's coverage shows, and unlike surfaces in their slab's thickness and in how fully they're ended."], "members": [{"member": "bare monoclinic ZrO₂(-111)", "note": "0.8 per nm²; H bonded to the surface's O at 0.96 Å; this state may have a partly filled band, so its energy may depend more than usual on the coverage; its class is unchecked against measurements; its own record has a doubt", "r²SCAN+rVV10": -1.33, "rev-vdW-DF2": -1.54, "RPBE-D3": -1.36, "HSE06-D3": -1.1}, {"member": "fluorinated monoclinic ZrO₂(-111), with 18.0 F per nm²", "note": "0.8 per nm²; H bonded to the surface's F at 1.01 Å, with 1 Zr–F bond of the slab opened; counted from a metastable form of the clean slab; its class is unchecked against measurements", "r²SCAN+rVV10": -1.08, "rev-vdW-DF2": -1.23, "RPBE-D3": -1.1, "HSE06-D3": -1.11, "ωB97M-V": -0.91}, {"member": "hydroxylated monoclinic ZrO₂(-111), with 4.5 bridging OH per nm²", "note": "0.8 per nm²; H bonded to the surface's O at 0.97 Å, with 1 Zr–O bond of the slab opened; its class is unchecked against measurements", "r²SCAN+rVV10": -0.98, "rev-vdW-DF2": -1.03, "RPBE-D3": -0.93, "HSE06-D3": -1.13, "ωB97M-V": -0.93}, {"member": "hydroxylated monoclinic ZrO₂(-111), with 2.3 terminal OH, 2.3 bridging OH and 2.3 H₂O per nm²", "note": "0.8 per nm²; H bonded to the surface's O at 0.97 Å, reaching below the outermost atoms; its class is unchecked against measurements", "r²SCAN+rVV10": -0.88, "rev-vdW-DF2": -0.9, "RPBE-D3": -0.74, "HSE06-D3": -0.91, "ωB97M-V": -0.77}], "agreement": {"margin": 0.05, "all methods": {"on_each_member's_sign": {"agree": 4, "disagree": 0}, "on_each_pair's_order": {"agree": 3, "disagree": 0, "too_close_to_tell": 3}}, "rev-vdW-DF2 against r²SCAN+rVV10": {"on_each_member's_sign": {"agree": 4, "disagree": 0}, "on_each_pair's_order": {"agree": 6, "disagree": 0}, "mean_difference": -0.107, "mean_absolute_difference_as_percent_of_the_mean_size": 10.1, "mean_absolute_difference_in_changes_between_members_as_percent_of_their_mean_size": 46.2}, "RPBE-D3 against r²SCAN+rVV10": {"on_each_member's_sign": {"agree": 4, "disagree": 0}, "on_each_pair's_order": {"agree": 6, "disagree": 0}, "mean_difference": 0.035, "mean_absolute_difference_as_percent_of_the_mean_size": 5.6, "mean_absolute_difference_in_changes_between_members_as_percent_of_their_mean_size": 40.0}, "HSE06-D3 against r²SCAN+rVV10": {"on_each_member's_sign": {"agree": 4, "disagree": 0}, "on_each_pair's_order": {"agree": 3, "disagree": 0, "too_close_to_tell": 3}, "mean_difference": 0.005, "mean_absolute_difference_as_percent_of_the_mean_size": 10.3, "mean_absolute_difference_in_changes_between_members_as_percent_of_their_mean_size": 78.6}, "ωB97M-V against r²SCAN+rVV10": {"on_each_member's_sign": {"agree": 3, "disagree": 0}, "on_each_pair's_order": {"agree": 2, "disagree": 0, "too_close_to_tell": 1}, "mean_difference": 0.11, "mean_absolute_difference_as_percent_of_the_mean_size": 11.2, "mean_absolute_difference_in_changes_between_members_as_percent_of_their_mean_size": 60.0}}}]}